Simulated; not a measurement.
{"material": "amorphous Ge₃₆Si₉Te₂₈.₆Se₂₆.₄", "family": "chalcogenide glasses", "design": {"Ge": 36, "As": 0, "Sb": 0, "Si": 9, "Ga": 0, "chalcogens": {"Te": 52, "Se": 48}}, "nominal_atomic_percent": {"Ge": 36, "Si": 9, "Te": 28.6, "Se": 26.4}, "method": "One small cell of this glass, which a learned potential quenched from the melt. r²SCAN-D3 in the DFT code relaxed the atoms without spin, in a cell whose volume the potential had set, and HSE06 was run on the result. A gap lies between a cell's highest filled and lowest empty levels at Γ. The gap without tail states leaves about four orbitals per hundred atoms out of each band. The formation energy is from the elements' crystals, with no correction. The quench is many orders of magnitude faster than any real melt's, and the glass has no hydrogen or pores, so a deposited film may be denser or lighter. This composition may crystallise or unmix when it is really melted. In tests r²SCAN-D3 lowered the potential's resting cells by 20 to 75 meV/atom, so the potential's structures are approximate.", "check_against_measurements": "None of these values has been checked against measurements.", "atoms_in_the_cell": {"Ge": 28, "Se": 21, "Si": 7, "Te": 23}, "shows_crystalline_order": false, "formation_energy_ev_per_atom": -0.072, "r2scan_gap_ev": 0.267, "r2scan_gap_without_tail_states_ev": 1.252, "hse06_gap_ev": 0.463, "hse06_gap_without_tail_states_ev": 1.571, "relaxation": {"converged": true, "steps": 11, "energy_change_ev": -1.852, "largest_force_left_ev_per_angstrom": 0.038}, "structure_from_the_learned_potential": {"cubic_cell_side_angstrom": 13.43, "positions_angstrom": {"Ge": [[8.529, 3.454, 8.837], [10.025, 9.003, 6.825], [5.144, 0.847, 9.141], [12.144, 11.512, 8.774], [2.626, 11.088, 4.182], [10.508, 12.508, 0.721], [0.71, 10.248, 7.779], [0.966, 11.809, 2.196], [11.563, 6.44, 0.058], [9.281, 1.079, 8.238], [1.885, 10.765, 12.017], [1.847, 0.645, 6.826], [11.08, 3.855, 10.533], [3.777, 6.442, 9.766], [10.246, 3.26, 0.576], [12.549, 4.028, 7.341], [11.34, 10.159, 12.83], [6.032, 7.692, 7.344], [11.628, 0.3, 7.652], [9.134, 3.089, 4.666], [12.183, 4.884, 4.72], [6.219, 13.196, 1.713], [12.476, 8.913, 4.109], [4.985, 5.292, 2.887], [6.054, 2.247, 1.005], [5.892, 2.072, 5.798], [3.569, 7.477, 2.469], [0.3, 0.77, 13.041]], "Se": [[11.305, 2.809, 3.762], [8.796, 13.255, 2.442], [4.184, 4.236, 4.963], [0.862, 4.982, 3.488], [6.702, 12.163, 12.985], [6.075, 3.003, 8.133], [5.054, 9.909, 7.616], [12.546, 0.12, 1.776], [2.971, 11.792, 9.952], [5.852, 6.075, 12.892], [4.179, 6.189, 7.48], [4.92, 9.378, 1.83], [6.761, 11.006, 4.718], [1.524, 1.564, 4.555], [10.14, 10.259, 8.948], [2.213, 8.259, 9.837], [1.537, 4.436, 7.149], [12.078, 5.634, 9.157], [0.885, 11.858, 5.844], [8.582, 9.461, 2.091], [5.409, 9.44, 11.373]], "Si": [[3.948, 9.78, 9.622], [7.657, 0.393, 11.783], [8.717, 11.205, 3.534], [5.731, 7.234, 10.898], [6.636, 9.191, 3.314], [3.714, 5.193, 12.978], [1.945, 3.734, 5.021]], "Te": [[6.723, 7.114, 4.725], [6.44, 2.573, 11.835], [7.524, 3.842, 2.561], [9.148, 4.835, 6.614], [7.709, 7.013, 9.344], [12.674, 8.128, 6.819], [12.022, 7.986, 11.357], [10.084, 0.977, 12.241], [2.623, 12.798, 0.348], [9.322, 5.301, 12.423], [12.95, 1.922, 9.201], [4.498, 13.3, 6.587], [10.85, 6.846, 3.512], [12.866, 11.925, 11.362], [8.442, 0.74, 5.744], [7.543, 12.821, 9.418], [3.59, 3.311, 1.268], [2.792, 4.308, 10.807], [13.314, 9.609, 1.165], [10.745, 11.1, 5.025], [12.7, 3.965, 12.904], [2.115, 6.965, 0.352], [2.14, 8.449, 4.469]]}}, "structure_relaxed_by_dft": {"cubic_cell_side_angstrom": 13.43, "positions_angstrom": {"Ge": [[8.164, 3.259, 8.837], [10.003, 9.046, 6.923], [4.932, 1.002, 9.254], [12.189, 11.681, 8.663], [2.427, 11.333, 3.934], [10.408, 12.28, 0.549], [0.726, 10.386, 7.627], [0.695, 11.67, 1.898], [12.017, 6.228, 0.298], [9.159, 1.005, 8.259], [2.038, 10.571, 11.913], [1.52, 0.687, 6.656], [10.973, 3.954, 10.748], [3.966, 6.543, 9.724], [10.391, 3.19, 0.772], [12.729, 4.388, 7.489], [11.091, 9.639, 12.308], [6.234, 7.844, 7.457], [11.54, 0.443, 7.556], [9.134, 2.764, 4.846], [12.119, 4.713, 4.942], [6.309, 13.317, 1.839], [12.367, 8.676, 4.077], [5.053, 5.557, 3.019], [6.377, 2.343, 1.094], [5.687, 1.792, 5.629], [3.446, 7.488, 2.586], [0.033, 0.562, 12.657]], "Se": [[11.422, 2.49, 4.243], [8.882, 13.252, 2.403], [4.217, 4.35, 4.941], [0.708, 5.121, 3.668], [6.546, 12.392, 13.027], [5.873, 2.907, 7.908], [5.294, 10.08, 7.596], [12.442, 0.062, 1.5], [3.008, 11.836, 9.952], [6.006, 6.153, 12.933], [4.521, 6.221, 7.485], [4.932, 9.19, 1.709], [6.707, 11.038, 4.582], [1.649, 1.644, 4.377], [10.188, 10.427, 8.933], [2.391, 8.33, 9.523], [1.696, 4.25, 7.206], [11.947, 5.867, 9.354], [0.66, 11.929, 5.596], [8.512, 9.435, 2.007], [5.345, 9.554, 11.404]], "Si": [[4.065, 9.89, 9.511], [7.618, 0.494, 11.771], [8.704, 11.174, 3.477], [5.846, 7.366, 10.979], [6.576, 9.173, 3.249], [3.852, 5.286, 12.99], [2.011, 3.809, 4.97]], "Te": [[6.706, 7.171, 4.794], [6.855, 2.867, 11.933], [7.819, 3.833, 2.748], [8.99, 4.595, 6.725], [7.877, 7.19, 9.533], [12.611, 8.273, 6.797], [12.746, 7.635, 11.483], [10.107, 0.922, 12.222], [2.41, 12.799, 0.158], [9.511, 5.487, 13.031], [12.676, 2.208, 9.122], [4.192, 13.272, 6.859], [10.652, 6.531, 3.801], [12.84, 11.536, 11.316], [8.183, 0.513, 5.846], [7.334, 12.872, 9.458], [3.894, 3.416, 1.279], [3.004, 4.409, 10.787], [12.925, 9.472, 0.969], [10.715, 10.968, 4.933], [12.853, 3.749, 12.855], [2.149, 6.94, 0.352], [2.037, 8.72, 4.418]]}}, "run_times": ["a learned potential's quench at 0.5 K/ps in LAMMPS, 4 melts to a run, 4 runs (399 to 401 atoms): 5,424 to 5,982 s each on 4 vCPUs (AMD EPYC).", "a learned potential's quench of 6 small cells in LAMMPS (80 atoms): 209 s on 4 vCPUs (AMD EPYC).", "r²SCAN-D3 relaxation, 6 runs (78 to 81 atoms): 91 to 453 s each on 16 vCPUs (AMD EPYC, Intel Xeon).", "r²SCAN-D3 single point, 6 runs (78 to 81 atoms): 9 to 19 s each on 16 vCPUs (AMD EPYC, Intel Xeon).", "HSE06 single point, 6 runs (78 to 81 atoms): 24 to 54 s each on 16 vCPUs (AMD EPYC, Intel Xeon)."]}